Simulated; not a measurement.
{"formula": "Tc2Ru5Ir", "space_group": "Amm2", "property": "plasma frequency and Fermi velocity", "method": {"name": "r²SCAN", "program": "The DFT code and BoltzTraP2 26.3.1", "known_error": "In our tests on 28 metals, its plasma frequencies missed the measured ones by 13% in the median and were mostly too high, most of all in the magnets Fe and FeSn, at 1.7 and 2.6 times the measured."}, "notes": ["BoltzTraP2 interpolated the bands from 2112 irreducible k-points. The sums over the Fermi surface are at 300 K, without spin–orbit coupling. The plasma frequency is Drude's, unscreened. All electrons are taken to have one mean free path λ, which isn't calculated. Correlations that make electrons heavier are left out."], "values": {"plasma_frequency_eV": 6.29, "rms_fermi_velocity_1e5_m_per_s": 5.42, "resistivity_times_mean_free_path_1e-16_ohm_m2": 7.59, "lowest_plasma_frequency_eV": 5.82, "highest_plasma_frequency_eV": 6.52, "resistivity_times_mean_free_path_along_best_axis_1e-16_ohm_m2": 6.86, "resistivity_times_mean_free_path_along_worst_axis_1e-16_ohm_m2": 9.34}, "structure": {"cell": {"a": 4.292, "b": 5.437, "c": 9.399}, "sites": [["Tc", "2a", 0, 0, 0], ["Tc", "2b", 0.5, 0, 0.3308], ["Ru", "2a", 0, 0, 0.4976], ["Ru", "4d", 0, 0.2476, 0.2478], ["Ru", "4e", 0.5, 0.2481, 0.0817], ["Ir", "2b", 0.5, 0, 0.8317]], "relaxed_in": "r²SCAN", "starting_structure": "a guess, made by putting other elements into another crystal's structure, and relaxing or resizing it with learned potentials"}, "ground_state": {"method": "r²SCAN", "program": "dft", "energy_above_hull_meV_per_atom": 0, "magnetic_order": "none"}, "notes_on_the_results": {"notes": ["The plasma frequency is 6.52 eV along c, 6.50 along b and 5.82 along a, with a root mean square of 6.29. On their own k-mesh, these sums have 0.70 states per eV and atom at the Fermi level.", "The resistivity times λ is 6.86 × 10⁻¹⁶ Ω m² along b, 7.02 along c and 9.34 along a, with a harmonic mean of 7.59."]}, "run_times": {"this_property": ["r²SCAN single point with band energies (8 atoms, 441 k-points, bands at 135 k-points): 32 s on 4 vCPUs (Intel Xeon).", "r²SCAN single point with band energies, 7 runs (8 atoms, 441 k-points): from 14 s (bands at 320 k-points) to 41 s (bands at 1,056 k-points) on 16 vCPUs, summing to 3.3 min.", "BoltzTraP2, band interpolation and Boltzmann transport, 4 runs (8 atoms, 10 bands): from 14 s (812 irreducible k-points) to 31 s (2,112 irreducible k-points) on 4 vCPUs (AMD EPYC), summing to 77 s.", "Together these used 61 vCPU-minutes."]}}